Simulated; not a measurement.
{"material": "Cm AlGa₃N₄(010) [wurtzite (11-20)] on Pmc2₁ InGaN₂(010) [wurtzite (10-10)]", "family": "junctions of semiconductors and insulators", "design": {"substrate": "InGaN2", "film": "AlGa3N4", "fit": 1}, "method": "One abrupt interface between two stoichiometric slabs in vacuum, at 0 K, with the film strained to the substrate. Indices are on the axes of each space group's standard setting. Each crystal was relaxed beforehand in r²SCAN+rVV10 in VASP. The learned potential PET-MAD ranked its faces and endings, and with D3 chose the arrangement, and but for magnetic metals and some other magnets set the film's thinning and inner displacements and each slab's far face, which DFT holds as they are. r²SCAN+rVV10 in our DFT code (PAW, 480 eV, dipole correction) relaxed up to 6 Å on each side of the interface, and the same atoms of each slab alone, for up to three pairs of endings. The values are those of the pair with the highest work of separation less the cost of its two cuts, which is the potential's less what the bare slabs gain in DFT. Band edges are those of the unstrained bulk crystals in HSE06, plus any spin–orbit shift from r²SCAN in VASP, lined up by the atoms' potentials in each slab's middle, and followed to the interface along any field there.", "check_against_measurements": {"summary": "The valence offsets were compared with published measurements on 103 pairs, whatever face was measured, and the conduction offsets on 40, many of them derived from measured gaps. They were 0.91 and 0.93 eV off (root mean square). Half of the valence offsets were within 0.38 eV, but 19 missed by over 1 eV, and the worst by 3.9 eV. Sorted afterwards, those with a face that is said to be made neutral by a partly filled plane, or with a warning of a field, did no better than predicting no change, and those with a gap of over 6 eV were about 1.2 eV off. The work and the dipole are unchecked. About a fifth of the library was added after this comparison: most of its magnets, ordered alloys and semimetals, every crystal of over 24 atoms, and those with Pr, Nd or a noble gas.", "properties": {"valence offset": {"bar": "missed, with a mean error in a change of 0.92 eV, against a bar of 0.35 and 1.76 for predicting no change", "least_change_taken_as_resolved": "0.95 eV"}, "conduction offset": {"bar": "missed, with a mean error in a change of 0.70 eV, against a bar of 0.35 and 1.42 for predicting no change", "least_change_taken_as_resolved": "0.95 eV"}}}, "known_limit": "Our DFT code often warns that a k-mesh, which is shifted off Γ, lacks the crystal's symmetry. For 107 bulk crystals with that warning, the HSE06 gaps were within 0.1 eV of VASP's. Its effect on the slabs is untested.", "warnings": ["Under this face, InGaN₂'s ordered cell has planes with unlike shares of In and Ga, where a random alloy's are alike. So its bare levels and the values belong to this ordering and ending, and needn't be the alloy's.", "InGaN₂ is a small ordered cell, which stands for a crystal whose mixed atoms are usually disordered. Its gap and band edges may differ from a random one's by a few tenths of an eV.", "AlGa₃N₄ is a small ordered cell, which stands for a crystal whose mixed atoms are usually disordered. Its gap and band edges may differ from a random one's by a few tenths of an eV.", "Nothing tests how far the two crystals would react in time, or whether this interface could be grown. Other faces, endings or oxygen contents can give very different values."], "substrate": {"formula": "InGaN2", "space_group": "Pmc2_1", "lattice_lengths_A": [3.341, 5.848, 5.45], "face": "(010)", "cells_in_the_ending": 1, "outer_planes_before_relaxing": "GaN, InN at 1.0 Å", "on_the_relaxed_bare_face": "each element's outermost atom lies at a depth of 0.0 Å for N, 0.4 Å for Ga and 0.9 Å for In", "hse06_gap_eV": 1.59, "r2scan_rvv10_gap_without_spin_orbit_coupling_eV": 0.82, "spin_orbit_coupling_included": true, "bare_ionisation_energy_eV": 6.56, "bare_electron_affinity_eV": 4.97}, "film": {"formula": "AlGa3N4", "space_group": "Cm", "lattice_lengths_A": [11.642, 3.161, 5.475], "face": "(010)", "cells_in_the_ending": 1, "outer_planes_before_relaxing": "AlGa₃N₄, AlGa₃N₄ at 1.6 Å", "on_the_relaxed_bare_face": "each element's outermost atom lies at a depth of 0.0 Å for N, 0.2 Å for Ga and 0.3 Å for Al", "note": "The lattice lengths are the unstrained crystal's, and the bare levels the strained film's.", "hse06_gap_eV": 3.73, "r2scan_rvv10_gap_without_spin_orbit_coupling_eV": 2.87, "spin_orbit_coupling_included": true, "bare_ionisation_energy_eV": 6.63, "bare_electron_affinity_eV": 2.9}, "fit": "1 cell of AlGa₃N₄(010) on 3 of InGaN₂(010), with [001] along [001], in 54.6 Å² and 192 atoms; the film is strained by −0.5% and −2.4% in the plane and +0.9% along its normal", "values": {"valence_offset_eV": -0.46, "conduction_offset_eV": 1.68, "work_of_separation_J_per_m2": 2.03, "shortest_distance_across_A": 1.55, "interface_dipole_eV": -0.39, "alignment": "straddling (type I), with the lower conduction edge in InGaN₂ and the higher valence edge in InGaN₂"}, "standard_errors": {"work_of_separation_J_per_m2": 0.03, "valence_offset_eV": 0.06, "conduction_offset_eV": 0.06, "interface_dipole_eV": 0.31, "shortest_distance_across_A": 0.01}, "definitions": {"valence_offset_eV": "The film's valence edge less the substrate's.", "conduction_offset_eV": "The film's conduction edge less the substrate's.", "work_of_separation_J_per_m2": "The energy to part the interface into two relaxed slabs, with the film still strained.", "shortest_distance_across_A": "The shortest distance between an atom of the substrate and one of the film.", "interface_dipole_eV": "How far joining raises the film's levels against the substrate's, from where a common vacuum level puts them.", "standard_errors": "Rough allowances for tied endings, a field in a slab, charge in r²SCAN's bands or a semimetal's gap on the k-mesh. They aren't statistical, and leave out the method's own error."}, "search": ["the learned potential PET-MAD, with D3's dispersion, relaxed 32 placings of 2 pairs of endings, and has a work of separation of 2.02 J/m² for this one", "InGaN₂ ends, before relaxing and in one cell of its face, in GaN, InN at 1.0 Å", "AlGa₃N₄ ends, before relaxing and in one cell of its face, in AlGa₃N₄, AlGa₃N₄ at 1.6 Å", "InGaN₂'s indices are on its ordered cell's axes, and its (010) is the (10-10) face of its parent wurtzite", "AlGa₃N₄'s indices are on its ordered cell's axes, and its (010) is the (11-20) face of its parent wurtzite"], "other_endings": ["in the same DFT with InGaN₂ ending in InN, GaN at 1.0 Å, GaN at 2.8 Å, which ranks 0.01 J/m² behind: valence offset −0.58 eV, conduction offset +1.55 eV, dipole +0.22 eV and work of separation 1.97 J/m², with a bare ionisation energy of 5.83 eV for InGaN₂ and N–N nearest across (its joined cell's furthest atom, of Ga, moved 0.47 Å)", "another pair of endings ties with the first, in this ranking or in the potential's alone, so its values could have come first"], "bonding": "shortest distance across 1.55 Å (N–N, the film's atom first); contacts within 1.17 times their covalent radii and 0.7 Å of both atoms' shortest: N–N 1.8 per nm² at 1.55 Å, Al–N 1.8 per nm² at 1.88 Å, Ga–N 1.8 per nm² at 1.93 Å, N–Ga 3.7 per nm² at 1.99–2.03 Å, Ga–Ga 1.8 per nm² at 2.28 Å", "structure": {"cell_A": [[0.0, 5.45, 0.0], [-10.023, 0.0, 0.0], [0.0, 0.0, 56.0]], "symbols": "N Ga N In In N Ga N N Ga N In In N Ga N N Ga N In In N Ga N N Ga N In In N Ga N N Ga N In In N Ga N N Ga N In In N Ga N N Ga N In In N Ga N N Ga N In In N Ga N N Ga N In In N Ga N N Ga N In In N Ga N N Ga N In In N Ga N N Ga N In In N Ga N Ga Ga Ga Al N N N N Ga Ga Ga Al N N N N Ga Ga Ga Al N N N N Ga Ga Ga Al N N N N Ga Ga Ga Al N N N N Ga Ga Ga Al N N N N Ga Ga Ga Al N N N N Ga Ga Ga Al N N N N Ga Ga Ga Al N N N N Ga Ga Ga Al N N N N Ga Ga Ga Al N N N N Ga Ga Ga Al N N N N", "substrate_atoms": 96, "positions_from_the_learned_potential_A": [[-5.01, 3.51, 7.54], [-5.01, 5.28, 7.91], [-6.69, 0.59, 8.49], [-6.68, 2.74, 8.49], [-6.69, 5.42, 10.64], [-6.68, 3.26, 10.65], [-5.01, 2.73, 11.56], [-5.01, 0.78, 11.67], [-5.01, 3.5, 13.35], [-5.01, 5.44, 13.44], [-6.68, 0.55, 14.35], [-6.68, 2.72, 14.42], [-6.68, 5.45, 16.44], [-6.68, 3.28, 16.51], [-5.01, 2.72, 17.42], [-5.01, 0.77, 17.52], [-5.01, 3.5, 19.19], [-5.01, 5.44, 19.29], [-6.68, 0.55, 20.2], [-6.68, 2.72, 20.27], [-6.68, 5.45, 22.29], [-6.68, 3.28, 22.36], [-5.01, 2.72, 23.27], [-5.01, 0.77, 23.37], [-5.08, 3.51, 25.07], [-5.06, 0.01, 25.18], [-6.69, 0.56, 26.25], [-6.67, 2.75, 26.3], [-6.72, 0.11, 28.54], [-6.68, 3.33, 28.63], [-4.77, 2.77, 29.19], [-4.79, 0.87, 29.15], [-1.67, 3.51, 7.54], [-1.67, 5.28, 7.91], [-3.34, 0.59, 8.49], [-3.34, 2.74, 8.49], [-3.34, 5.42, 10.64], [-3.34, 3.26, 10.65], [-1.67, 2.73, 11.56], [-1.67, 0.78, 11.67], [-1.67, 3.5, 13.35], [-1.67, 5.44, 13.44], [-3.34, 0.55, 14.35], [-3.34, 2.72, 14.42], [-3.34, 5.45, 16.44], [-3.34, 3.28, 16.51], [-1.67, 2.72, 17.42], [-1.67, 0.77, 17.52], [-1.67, 3.5, 19.19], [-1.67, 5.44, 19.29], [-3.34, 0.55, 20.2], [-3.34, 2.72, 20.27], [-3.34, 5.45, 22.29], [-3.34, 3.28, 22.36], [-1.67, 2.72, 23.27], [-1.67, 0.77, 23.37], [-1.68, 3.5, 25.01], [-1.68, 5.42, 25.09], [-3.32, 0.54, 25.99], [-3.36, 2.69, 25.99], [-3.3, 5.39, 28.03], [-3.28, 3.24, 28.03], [-1.64, 2.62, 28.93], [-1.64, 0.66, 29.26], [-8.35, 3.51, 7.54], [-8.36, 5.28, 7.91], [-0.0, 0.59, 8.49], [-10.02, 2.74, 8.49], [-0.0, 5.42, 10.64], [-0.0, 3.26, 10.65], [-8.35, 2.73, 11.56], [-8.36, 0.78, 11.67], [-8.35, 3.5, 13.35], [-8.35, 5.44, 13.44], [0.0, 0.55, 14.35], [0.0, 2.72, 14.42], [0.0, 5.45, 16.44], [0.0, 3.28, 16.51], [-8.35, 2.72, 17.42], [-8.35, 0.77, 17.52], [-8.35, 3.5, 19.19], [-8.35, 5.44, 19.29], [0.0, 0.55, 20.2], [0.0, 2.72, 20.27], [0.0, 5.45, 22.29], [0.0, 3.28, 22.36], [-8.35, 2.72, 23.27], [-8.35, 0.77, 23.37], [-8.27, 3.5, 25.07], [-8.28, 0.0, 25.16], [-0.01, 0.54, 25.94], [-10.0, 2.69, 25.97], [-0.05, 5.39, 27.94], [-0.04, 3.24, 28.02], [-8.59, 2.7, 29.13], [-8.65, 0.8, 29.24], [-7.17, 1.18, 48.2], [-9.69, 2.65, 48.19], [-2.15, 1.16, 48.19], [-4.65, 2.64, 48.17], [-8.98, 0.95, 48.35], [-1.47, 2.86, 48.46], [-3.96, 0.99, 48.4], [-6.4, 2.84, 48.42], [-2.06, 3.73, 46.85], [-4.55, 0.07, 46.84], [-7.05, 3.72, 46.85], [-9.56, 0.07, 46.82], [-3.99, 3.67, 46.78], [-6.47, 0.09, 46.8], [-8.98, 3.74, 46.8], [-1.41, 0.09, 46.81], [-7.07, 0.99, 45.19], [-9.57, 2.8, 45.18], [-2.05, 0.98, 45.18], [-4.55, 2.8, 45.18], [-9.01, 0.94, 45.2], [-1.47, 2.82, 45.22], [-3.98, 1.01, 45.21], [-6.43, 2.81, 45.21], [-2.06, 3.7, 43.61], [-4.55, 0.08, 43.61], [-7.05, 3.69, 43.61], [-9.56, 0.08, 43.61], [-4.0, 3.67, 43.61], [-6.48, 0.08, 43.61], [-8.99, 3.74, 43.61], [-1.42, 0.07, 43.61], [-7.07, 0.98, 42.02], [-9.56, 2.81, 42.02], [-2.04, 0.97, 42.02], [-4.55, 2.81, 42.02], [-9.01, 0.95, 42.02], [-1.46, 2.8, 42.02], [-3.97, 1.02, 42.02], [-6.43, 2.8, 42.02], [-2.06, 3.7, 40.42], [-4.55, 0.08, 40.42], [-7.05, 3.69, 40.42], [-9.56, 0.08, 40.42], [-4.0, 3.67, 40.42], [-6.48, 0.08, 40.42], [-8.99, 3.74, 40.42], [-1.42, 0.07, 40.42], [-7.07, 0.98, 38.83], [-9.56, 2.81, 38.83], [-2.04, 0.97, 38.83], [-4.55, 2.81, 38.83], [-9.01, 0.95, 38.83], [-1.46, 2.8, 38.83], [-3.97, 1.02, 38.83], [-6.43, 2.8, 38.83], [-2.06, 3.7, 37.23], [-4.55, 0.08, 37.23], [-7.05, 3.69, 37.23], [-9.56, 0.08, 37.23], [-4.0, 3.67, 37.23], [-6.48, 0.08, 37.23], [-8.99, 3.74, 37.23], [-1.42, 0.07, 37.23], [-7.08, 0.98, 35.66], [-9.56, 2.8, 35.64], [-2.04, 0.98, 35.63], [-4.55, 2.8, 35.65], [-9.02, 0.94, 35.63], [-1.46, 2.81, 35.63], [-3.96, 1.02, 35.63], [-6.42, 2.78, 35.66], [-2.07, 3.73, 34.07], [-4.54, 0.08, 34.04], [-7.06, 3.69, 34.11], [-9.58, 0.07, 34.05], [-4.0, 3.67, 34.06], [-6.46, 0.06, 34.1], [-8.99, 3.73, 34.03], [-1.43, 0.1, 33.98], [-7.11, 0.95, 32.54], [-9.58, 2.78, 32.43], [-2.02, 1.03, 32.36], [-4.54, 2.79, 32.48], [-9.04, 0.92, 32.46], [-1.47, 2.87, 32.46], [-3.94, 1.01, 32.42], [-6.4, 2.72, 32.55], [-2.11, 3.77, 30.89], [-4.7, 0.09, 30.9], [-7.05, 3.73, 31.12], [-9.35, 0.06, 30.82], [-4.1, 3.68, 30.88], [-6.56, 0.02, 31.02], [-8.92, 3.65, 30.83], [-1.29, 0.16, 30.65]], "relaxed_positions_A": [[-5.01, 3.51, 7.54], [-5.01, 5.28, 7.91], [-6.69, 0.59, 8.49], [-6.68, 2.74, 8.49], [-6.69, 5.42, 10.64], [-6.68, 3.26, 10.65], [-5.01, 2.73, 11.56], [-5.01, 0.78, 11.67], [-5.01, 3.5, 13.35], [-5.01, 5.44, 13.44], [-6.68, 0.55, 14.35], [-6.68, 2.72, 14.42], [-6.68, 5.45, 16.44], [-6.68, 3.28, 16.51], [-5.01, 2.72, 17.42], [-5.01, 0.77, 17.52], [-5.01, 3.5, 19.19], [-5.01, 5.44, 19.29], [-6.68, 0.55, 20.2], [-6.68, 2.72, 20.27], [-6.68, 5.45, 22.29], [-6.68, 3.28, 22.36], [-5.01, 2.72, 23.27], [-5.01, 0.77, 23.37], [-5.08, 3.5, 25.05], [-5.06, 0.0, 25.18], [-6.69, 0.56, 26.24], [-6.67, 2.76, 26.31], [-6.72, 0.12, 28.55], [-6.68, 3.32, 28.58], [-4.76, 2.78, 29.19], [-4.8, 0.87, 29.15], [-1.67, 3.51, 7.54], [-1.67, 5.28, 7.91], [-3.34, 0.59, 8.49], [-3.34, 2.74, 8.49], [-3.34, 5.42, 10.64], [-3.34, 3.26, 10.65], [-1.67, 2.73, 11.56], [-1.67, 0.78, 11.67], [-1.67, 3.5, 13.35], [-1.67, 5.44, 13.44], [-3.34, 0.55, 14.35], [-3.34, 2.72, 14.42], [-3.34, 5.45, 16.44], [-3.34, 3.28, 16.51], [-1.67, 2.72, 17.42], [-1.67, 0.77, 17.52], [-1.67, 3.5, 19.19], [-1.67, 5.44, 19.29], [-3.34, 0.55, 20.2], [-3.34, 2.72, 20.27], [-3.34, 5.45, 22.29], [-3.34, 3.28, 22.36], [-1.67, 2.72, 23.27], [-1.67, 0.77, 23.37], [-1.68, 3.49, 25.0], [-1.68, 5.41, 25.09], [-3.32, 0.53, 26.0], [-3.37, 2.68, 25.99], [-3.29, 5.39, 28.05], [-3.3, 3.24, 28.01], [-1.63, 2.64, 28.96], [-1.64, 0.67, 29.26], [-8.35, 3.51, 7.54], [-8.36, 5.28, 7.91], [-0.0, 0.59, 8.49], [-10.02, 2.74, 8.49], [-0.0, 5.42, 10.64], [-0.0, 3.26, 10.65], [-8.35, 2.73, 11.56], [-8.36, 0.78, 11.67], [-8.35, 3.5, 13.35], [-8.35, 5.44, 13.44], [0.0, 0.55, 14.35], [0.0, 2.72, 14.42], [0.0, 5.45, 16.44], [0.0, 3.28, 16.51], [-8.35, 2.72, 17.42], [-8.35, 0.77, 17.52], [-8.35, 3.5, 19.19], [-8.35, 5.44, 19.29], [0.0, 0.55, 20.2], [0.0, 2.72, 20.27], [0.0, 5.45, 22.29], [0.0, 3.28, 22.36], [-8.35, 2.72, 23.27], [-8.35, 0.77, 23.37], [-8.27, 3.5, 25.06], [-8.29, -0.0, 25.16], [-0.01, 0.54, 25.94], [-10.0, 2.68, 25.97], [-0.06, 5.39, 27.96], [-0.02, 3.24, 28.0], [-8.59, 2.7, 29.13], [-8.65, 0.8, 29.25], [-7.18, 1.19, 48.23], [-9.7, 2.66, 48.22], [-2.17, 1.17, 48.23], [-4.67, 2.65, 48.2], [-8.99, 0.97, 48.38], [-1.48, 2.88, 48.49], [-3.97, 1.01, 48.43], [-6.42, 2.85, 48.45], [-2.07, 3.75, 46.88], [-4.56, 0.08, 46.87], [-7.07, 3.73, 46.88], [-9.57, 0.08, 46.85], [-4.0, 3.68, 46.82], [-6.48, 0.1, 46.84], [-9.0, 3.76, 46.83], [-1.42, 0.1, 46.84], [-7.09, 1.0, 45.22], [-9.58, 2.81, 45.22], [-2.06, 1.0, 45.22], [-4.57, 2.82, 45.22], [-9.03, 0.95, 45.24], [-1.48, 2.83, 45.26], [-3.99, 1.02, 45.24], [-6.45, 2.83, 45.25], [-2.07, 3.72, 43.65], [-4.57, 0.1, 43.65], [-7.07, 3.71, 43.65], [-9.57, 0.1, 43.65], [-4.01, 3.68, 43.65], [-6.49, 0.09, 43.65], [-9.0, 3.76, 43.65], [-1.43, 0.09, 43.65], [-7.08, 0.99, 42.05], [-9.58, 2.82, 42.05], [-2.06, 0.98, 42.05], [-4.56, 2.82, 42.05], [-9.02, 0.96, 42.05], [-1.48, 2.82, 42.05], [-3.99, 1.03, 42.05], [-6.44, 2.81, 42.05], [-2.07, 3.72, 40.45], [-4.57, 0.1, 40.46], [-7.07, 3.71, 40.45], [-9.57, 0.1, 40.46], [-4.01, 3.68, 40.46], [-6.49, 0.09, 40.45], [-9.0, 3.76, 40.46], [-1.43, 0.09, 40.45], [-7.08, 0.99, 38.86], [-9.58, 2.82, 38.86], [-2.06, 0.98, 38.86], [-4.56, 2.82, 38.86], [-9.02, 0.96, 38.86], [-1.48, 2.82, 38.86], [-3.99, 1.03, 38.86], [-6.44, 2.81, 38.86], [-2.07, 3.72, 37.26], [-4.57, 0.1, 37.26], [-7.07, 3.71, 37.26], [-9.57, 0.1, 37.26], [-4.01, 3.68, 37.26], [-6.49, 0.09, 37.26], [-9.0, 3.76, 37.26], [-1.43, 0.09, 37.26], [-7.09, 0.99, 35.69], [-9.58, 2.82, 35.66], [-2.05, 0.99, 35.65], [-4.56, 2.81, 35.68], [-9.03, 0.95, 35.66], [-1.47, 2.83, 35.67], [-3.97, 1.03, 35.66], [-6.44, 2.8, 35.7], [-2.08, 3.75, 34.09], [-4.55, 0.1, 34.06], [-7.06, 3.7, 34.14], [-9.6, 0.08, 34.07], [-4.01, 3.68, 34.09], [-6.47, 0.07, 34.13], [-8.99, 3.74, 34.06], [-1.44, 0.12, 34.01], [-7.12, 0.96, 32.56], [-9.6, 2.79, 32.45], [-2.02, 1.05, 32.36], [-4.54, 2.8, 32.49], [-9.05, 0.93, 32.49], [-1.49, 2.89, 32.5], [-3.95, 1.02, 32.44], [-6.41, 2.73, 32.59], [-2.09, 3.77, 30.88], [-4.69, 0.09, 30.92], [-7.06, 3.76, 31.18], [-9.37, 0.07, 30.83], [-4.11, 3.69, 30.89], [-6.56, 0.04, 31.05], [-8.92, 3.65, 30.85], [-1.3, 0.19, 30.69]], "largest_force_eV_per_A": 0.053}, "run_times": ["structure search with the learned potential PET-MAD and D3 (192 atoms): 548 s on 16 vCPUs (AMD EPYC).", "r²SCAN+rVV10 potentials and edges of a bulk crystal in our DFT code, 2 runs (8 atoms): 4 to 8 s each on 16 vCPUs (AMD EPYC, Intel Xeon).", "HSE06 band edges of a bulk crystal in our DFT code, 2 runs (8 atoms): 14 to 22 s each on 16 vCPUs (AMD EPYC, Intel Xeon).", "r²SCAN+rVV10 relaxation of a slab in our DFT code, 5 runs (96 to 192 atoms): 55 to 680 s each on 16 vCPUs (AMD EPYC, Intel Xeon).", "r²SCAN+rVV10 single point of a slab in our DFT code, 5 runs (96 to 192 atoms): 44 to 153 s each on 16 vCPUs (AMD EPYC, Intel Xeon)."]}